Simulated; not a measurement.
{"property": "local vibrational modes of a defect", "host": "Hf₀.₅Zr₀.₅O₂ in hafnia's polar orthorhombic form, with Hf and Zr in alternate (001) planes", "formula": "HfZrO4", "defect": "a vacancy of Hf paired with an interstitial H", "symbol": "v_Hf–H_i", "charge": "-3", "space_group_of_the_host": "Pc", "series": ["Local modes of an interstitial H paired with another defect, in Hf₀.₅Zr₀.₅O₂ in hafnia's polar orthorhombic form, with Hf and Zr in alternate (001) planes", "Local modes of v_Hf–H_i in Hf₀.₅Zr₀.₅O₂ in hafnia's polar orthorhombic form, with Hf and Zr in alternate (001) planes, by charge", "Local modes of v_Hf–H_i(-3) across hosts"], "method": "Every value is calculated by DFT, and not measured, in the plane-wave PAW program VASP 6.6.1, and is in the meta-GGA r²SCAN unless it's under another method's name. The cell has 96 sites, on the lattice of r²SCAN in our DFT code, with one mean-value k-point, a cutoff of 500 eV and the PAW files H_GW, Hf_sv_GW, O_GW_new and Zr_sv_GW. Its charge has a uniform background, and its forces no correction for that. Each run began with a rough one in PBEsol, from neutral atoms, whose mismatch in charge can set off a BRMIX warning there. The form and spin that it starts from were the lowest at this charge in HSE06, in a search of many sites, shapes and spins in our DFT code, on an earlier build, in which this charge is stable for some Fermi levels. That leaves out states whose carrier spreads into the host's bands. Such a search misses a lower form in about 4% of cases. r²SCAN relaxed that start, and moved the light atom (H#1) by ±0.02 Å along three axes. The other force constants began as the perfect supercell's in r²SCAN, with guessed springs for new bonds. Those that a local mode needs were then calculated, by further moves along it, until at least 95% of it lay along calculated moves. That analysis is by our own code. To compare methods, the screened hybrid HSE06 and the GGAs PBEsol and RPBE were each set to relax the defect in that cell, and to move it there along the highest of those modes, up to three (only the highest of a degenerate set), allowing for a small change in their shape. All keep that one lattice. Each method's own would change its values. A stretch's anharmonic levels solve Schrödinger's equation on r²SCAN's curve along that mode alone. That leaves out its coupling to bends, rotation and the neighbours' own motion, which matters most for H between two atoms or in a strong hydrogen bond. There is no dispersion term, spin–orbit coupling, temperature or zero-point expansion of the lattice.", "lab_check": "For modes of H, r²SCAN passed a check against 43 measured lines, mostly stretches, in Si, Ge, III–V and II–VI compounds and oxides. Taking the anharmonic fundamental where one is given, it was 3.3% off on average and 12% at worst, and its changes between defects in one host were 15% off, with the right sign in all 61 that were over 3%. Ten of those stretches have only a harmonic value, which was 5% too high on average. With the same anharmonic shifts, HSE06 was about 4% off (mostly too high), PBEsol 6% (mostly too low) and RPBE 3%. Over both H and heavier atoms, 45 isotope shifts were 4.6% off. Most of the measured lines were read in abstracts, reviews and tables, and no mode in a gap of the host's bands was among them.", "known_error": "In 95 defects in oxides, nitrides and other crystals with wide gaps, a cell of about twice this size changed local modes by 0.5% on average and 2.6% at most, but for one that relaxed otherwise. A 2×2×2 k-mesh changed those of about 120 defects by 0.2% on average and 3% at most. Harder PAW files at 950 eV changed 115 defects' modes by 0.5% on average and 7% at most. Moving every atom changed three defects' by at most 0.2%. A mode near a band's edge can count as local in one cell and not in another, and one can be missed if it's weakly localised, above all in a gap, or if it lies mostly on a displaced neighbour. Under 1,000 cm⁻¹ HSE06's values, which come from its forces, are now and then rough. ", "definitions": "A local mode here lies outside the perfect crystal's phonon bands (over 1% above their top, or in a gap and 2.5% clear of them), and has at least 30% of its kinetic energy on the light atoms and their neighbours. The defect's other atoms may have modes of their own, which are given apart, and only where they were calculated and lie over 2% above the bands. The point group is that of the atoms within about 3 Å of the defect, to 0.05 Å. Modes that it makes degenerate are given as one, at their mean, since the cell's shape and its k-points can split them, and can lower the point group too. Wavenumbers are harmonic unless they're called anharmonic, and are for each element's commonest isotope. Whether a mode shows in infrared absorption or Raman scattering isn't calculated. A light atom's force constants and own wavenumbers are with every other atom held, along its three principal axes, and aren't lines of a spectrum. Its quartiles are those of the wavenumbers among which its kinetic energy along that axis is shared once all atoms move. Inside the host's bands these are rough, since they rest mostly on the perfect crystal's force constants, and are no sharp lines. A small v is a vacancy.", "structure_in_r²SCAN": {"shape": "One H lies between the sites, with 1 O at 0.97 Å. A 7-fold site of Hf is empty, 1.11 Å from the H.", "point_group": "C1", "atoms_Å": {"H#1": "0.000 0.000 0.000", "O#2": "-0.364 -0.840 -0.314", "O#3": "2.301 -0.187 -0.490"}, "largest_force_left_eV/Å": 0.008}, "electrons_in_r²SCAN": {"net_spin_μB": 0, "least_gap_within_one_spin_at_the_k_point_eV": 4.5, "energies_of_other_net_spins_above_it_unrelaxed_eV": {"2 μB": 4.57}}, "top_of_the_host's_phonon_bands_in_r²SCAN": "784 cm⁻¹, from the force constants of a perfect cell of 144 sites. Those lack the long-range field of the longest longitudinal optical waves, which may lie higher, or in a gap. Without that field a gap among the optical bands can also close, and a mode in it then isn't listed.", "local_modes": [{"r²SCAN_wavenumber_cm⁻¹": 3711, "degeneracy": 1, "lies": "373% above the host's phonon bands", "motion": "It mainly stretches O#2–H#1.", "shares_of_its_kinetic_energy": {"H#1": 0.94, "O#2": 0.06}, "moves_for_a_longest_of_1": {"H#1": "0.38 0.87 0.32", "O#2": "-0.02 -0.05 -0.02"}, "changes_of_bonds_with_those_moves": {"H#1–O#2": 1.06}, "isotopes_in_r²SCAN": [{"change": "D in place of H at H#1", "wavenumber_cm⁻¹": 2702, "shift_cm⁻¹": -1009.3, "ratio_of_H's_to_D's": 1.374}, {"change": "¹⁸O in place of ¹⁶O at O#2", "wavenumber_cm⁻¹": 3699, "shift_cm⁻¹": -12.1}], "anharmonic_in_r²SCAN": {"fundamental_cm⁻¹": 3550, "change_from_the_harmonic_%": -4.3, "first_overtone_cm⁻¹": 6936, "fundamental_with_D_cm⁻¹": 2617, "ratio_of_H's_to_D's": 1.357, "change_in_O#2–H#1_in_Å_and_energy_in_eV": ["-0.249 2.929", "-0.125 0.507", "0.000 0.000", "0.125 0.283", "0.249 0.878", "0.374 1.556"]}, "by_method_cm⁻¹": {"r²SCAN": 3711, "HSE06": 3784, "PBEsol": 3586, "RPBE": 3661}, "methods'_range_as_%_of_their_mean": 5.4}, {"r²SCAN_wavenumber_cm⁻¹": 848, "degeneracy": 1, "lies": "8% above the host's phonon bands", "motion": "H#1 moves across its bond to O#2: a bend, or wag.", "shares_of_its_kinetic_energy": {"H#1": 0.82, "O#2": 0.12}, "moves_for_a_longest_of_1": {"H#1": "-0.47 -0.12 0.87", "O#2": "0.06 0.00 -0.08"}, "isotopes_in_r²SCAN": [{"change": "D in place of H at H#1", "no_value": "It then mixes with other modes, or no longer counts as local."}, {"change": "¹⁸O in place of ¹⁶O at O#2", "wavenumber_cm⁻¹": 843, "shift_cm⁻¹": -5.4}], "by_method_cm⁻¹": {"r²SCAN": 848, "HSE06": 863, "PBEsol": 811, "RPBE": 833}, "methods'_range_as_%_of_their_mean": 6.2}], "light_atoms_in_r²SCAN": [{"atom": "H#1", "neighbours_Å": {"O#2": 0.967}, "nearest_N_O_or_F_that_it_faces": "O#3, at 2.36 Å from it and 2.75 Å from O#2, with an angle of 103° at the H", "principal_axes": [{"axis": "-0.38 -0.87 -0.32", "force_constant_eV/Å²": 48.1, "own_wavenumber_cm⁻¹": 3603, "quartiles_cm⁻¹": [3710, 3710, 3710]}, {"axis": "-0.45 -0.13 0.88", "force_constant_eV/Å²": 2.37, "own_wavenumber_cm⁻¹": 799, "quartiles_cm⁻¹": [850, 850, 850]}, {"axis": "-0.81 0.48 -0.34", "force_constant_eV/Å²": 0.75, "own_wavenumber_cm⁻¹": 450, "quartiles_cm⁻¹": [320, 470, 530]}], "harmonic_zero_point_energy_saved_by_D_meV": 85}], "bonds_by_method_Å": {"H#1–O#2": {"r²SCAN": 0.967, "HSE06": 0.964, "PBEsol": 0.98, "RPBE": 0.972}, "H#1···O#3": {"r²SCAN": 2.36, "HSE06": 2.349, "PBEsol": 2.325, "RPBE": 2.354}}, "host_crystal": {"primitive_cell_Å": ["0.0000 5.0511 0.0000", "-0.0077 0.0000 5.0781", "5.2654 0.0000 -0.0080"], "supercell_matrices": {"96 sites": [[0, 0, 2], [1, 2, 0], [-2, 0, 1]]}}, "run_times": ["r²SCAN relaxation, force constants and local modes, in VASP, in the small cell (96 atoms): 2,393 s on 16 vCPUs (AMD EPYC).", "HSE06 relaxation and displacements, in VASP, in the small cell (96 atoms): 8,456 s on 32 vCPUs (AMD EPYC).", "PBEsol relaxation and displacements, in VASP, in the small cell (96 atoms): 790 s on 16 vCPUs (AMD EPYC).", "RPBE relaxation and displacements, in VASP, in the small cell (96 atoms): 1,726 s on 16 vCPUs (AMD EPYC).", "r²SCAN single point at another spin, in VASP, in the small cell (96 atoms): 468 s on 16 vCPUs (Intel Xeon)."]}